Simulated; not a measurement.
{"formula": "Fr2LaInBr6", "space_group": "Fm-3m", "property": "band gap", "method": {"name": "HSE06, without phonons or spin–orbit coupling, but for the values that name the coupling", "program": "dft", "known_error": "In our tests on 31 oxides and halides of Zn, Cd, Ga, In, Ge, Sn or Sb, HSE06's gap was nearly always narrower than the measured one, by 0.55 eV on average."}, "notes": ["The change that spin–orbit coupling makes to the gap is from HSE06 made self-consistent with it.", "The remaining notes are on the crystal's structure and ground state.", "Nearly all the compounds of Fr from which the hull is built are copies of like elements' compounds, so a missing competing phase is likelier than usual."], "structure": {"cell": {"a": 12.003}, "sites": [["Fr", "8c", 0.25, 0.25, 0.25], ["La", "4a", 0, 0, 0], ["In", "4b", 0.5, 0.5, 0.5], ["Br", "24e", 0.2421, 0, 0]], "relaxed_in": "r²SCAN+rVV10", "starting_structure": "a guess, made by putting other elements into a known structure and scaling its cell"}, "values": {"band_gap_eV": 3.31, "gap_type": "indirect", "valence_top_at": "L", "conduction_bottom_at": "Γ", "least_direct_gap_eV": 3.37, "least_direct_gap_at": "L", "band_gap_with_spin_orbit_eV": 3.3, "least_direct_gap_with_spin_orbit_eV": 3.33}, "ground_state": {"method": "r²SCAN+rVV10", "program": "dft", "energy_above_hull_meV_per_atom": 63, "band_gap_eV": 2.82, "band_gap_with_spin_orbit_eV": 2.76, "magnetic_order": "none"}, "run_times": {"this_property": ["HSE06 single point with band energies (10 atoms, 3×3×3 k-mesh, bands at 3 k-points): 20 s on 32 vCPUs (Intel Xeon).", "HSE06 single point (10 atoms, 2×2×2 k-mesh): 4 s on 16 vCPUs (AMD EPYC).", "HSE06+SOC single point (10 atoms, 2×2×2 k-mesh): 2.6 min on 32 vCPUs (Intel Xeon).", "Together these used 95 vCPU-minutes."]}}